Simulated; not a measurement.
{"material": "Cmcm ScGe(111) on P6₃/mmc GaSe(0001)", "family": "metals on semiconductors and insulators", "design": {"substrate": "GaSe P6_3/mmc", "film": "ScGe", "fit": 1}, "method": "One abrupt interface between two stoichiometric slabs in vacuum, at 0 K, with the film strained to the substrate. Indices are on the axes of each space group's standard setting. Each crystal was relaxed beforehand in r²SCAN+rVV10 in VASP. The learned potential PET-MAD ranked its faces and endings, and with D3 chose the arrangement, and but for magnetic metals and some other magnets set the film's thinning and inner displacements and each slab's far face, which DFT holds as they are. r²SCAN+rVV10 in our DFT code (PAW, 480 eV, dipole correction) relaxed up to 6 Å on each side of the interface, and the same atoms of each slab alone, for up to three pairs of endings. The values are those of the pair with the highest work of separation less the cost of its two cuts, which is the potential's less what the bare slabs gain in DFT. Band edges are those of the unstrained bulk crystals in HSE06, plus any spin–orbit shift from r²SCAN in VASP, lined up by the atoms' potentials in each slab's middle, and followed to the interface along any field there.", "check_against_measurements": {"summary": "The barriers were compared with published measurements on 249 pairs, whatever face was measured and with a pair's two barriers related by its measured gap, and were 0.45 eV off for electrons and 0.53 for holes (root mean square), with the largest misses on wide gaps. Their differences between two substrates under one metal beat predicting none, though for electrons only narrowly without the gaps of over 5 eV, but those between two metals on one substrate didn't: they were 0.44 eV off against 0.38, though 70% of those measured at 0.2 eV or more had the right sign. The works were compared with those of 62 pairs, mostly from liquid drops on ceramics or glass and then raised by 28% (the median by which the solid metals' calculated surface energies exceed their liquids' measured surface tensions), and were 0.76 J/m² too high on average, most of all on nitrides, SiC and diamond, and their differences were worse than predicting none (1.04 against 0.54 J/m²). The dipole is unchecked. Where two metals' barriers were calculated to differ by 0.65 eV or more, the measured difference was typically a third of that, so a ranking of metals is the calculation's, and may not hold in real contacts. The 25 electron barriers that were calculated at 0.6 eV or less, with 1.5 eV or more for holes, were 0.5 eV too low on average. About a fifth of the library was added after this comparison: most of its magnets, ordered alloys and semimetals, every crystal of over 24 atoms, and those with Pr, Nd or a noble gas. Eleven electron barriers with those metals, seven of them Cr's, were then 0.77 eV off, or 0.43 without Cr on BN, which was 2.2 eV too low. Three more were stopped unfinished.", "properties": {"electron barrier": {"bar": "missed, with an error in a change of substrate of 0.63 eV, against a bar of 0.40 and 1.31 for predicting no change", "least_change_taken_as_resolved": "0.65 eV"}, "hole barrier": {"bar": "missed, with an error in a change of substrate of 0.80 eV, against a bar of 0.40 and 1.71 for predicting no change", "least_change_taken_as_resolved": "0.8 eV"}}, "failed": {"a barrier's change between two metals on one substrate": "an error of 0.44 eV, against a bar of 0.40 and 0.38 for predicting no change", "work of separation": "an error in a change of 1.04 J/m², against a bar of 0.45 and 0.54 for predicting no change"}}, "known_limit": "Against measurements of liquid metals on crystals with a gap, this method's works of separation did worse than predicting no change. They are those of ideal, clean faces, and can be many times the measured ones, above all on diamond, SiC and nitrides.", "warnings": ["Nothing tests whether the two crystals would react, or whether this interface could be grown. Other faces, endings or oxygen contents can give very different values."], "substrate": {"formula": "GaSe", "space_group": "P6_3/mmc", "lattice_lengths_A": [3.757, 3.757, 16.024], "face": "(0001)", "cells_in_the_ending": 1, "outer_planes_before_relaxing": "Se, Ga at 1.2 Å", "hse06_gap_eV": 1.79, "r2scan_rvv10_gap_without_spin_orbit_coupling_eV": 1.41, "spin_orbit_coupling_included": true, "bare_ionisation_energy_eV": 5.44, "bare_electron_affinity_eV": 3.64}, "film": {"formula": "ScGe", "space_group": "Cmcm", "lattice_lengths_A": [4.009, 10.064, 3.758], "face": "(111)", "cells_in_the_ending": 1, "outer_planes_before_relaxing": "ScGe, ScGe at 0.8 Å, ScGe at 2.7 Å", "note": "The lattice lengths are the unstrained crystal's, and the bare levels the strained film's.", "bare_work_function_eV": 4.19}, "fit": "3 cells of ScGe(111) on 7 of GaSe(0001), with [11-2] along [1-100], in 85.6 Å² and 144 atoms; the film is strained by +1.1% and −1.5% in the plane and +0.3% along its normal", "values": {"electron_barrier_eV": 0.38, "hole_barrier_eV": 1.41, "work_of_separation_J_per_m2": 0.4, "shortest_distance_across_A": 2.89, "interface_dipole_eV": 0.17}, "standard_errors": {}, "definitions": {"electron_barrier_eV": "The substrate's conduction edge less the Fermi level.", "hole_barrier_eV": "The Fermi level less the substrate's valence edge.", "work_of_separation_J_per_m2": "The energy to part the interface into two relaxed slabs, with the film still strained.", "shortest_distance_across_A": "The shortest distance between an atom of the substrate and one of the film.", "interface_dipole_eV": "How far joining raises the film's levels against the substrate's, from where a common vacuum level puts them."}, "search": ["the learned potential PET-MAD, with D3's dispersion, relaxed 32 placings, and has a work of separation of 0.52 J/m² for this one", "GaSe ends, before relaxing and in one cell of its face, in Se, Ga at 1.2 Å", "ScGe ends, before relaxing and in one cell of its face, in ScGe, ScGe at 0.8 Å, ScGe at 2.7 Å"], "other_endings": [], "bonding": "shortest distance across 2.89 Å (Sc–Se, the film's atom first); contacts within 1.17 times their covalent radii and 0.7 Å of both atoms' shortest: Sc–Se 4.7 per nm² at 2.89–3.35 Å", "structure": {"cell_A": [[0.0, 6.508, 0.0], [-13.151, -3.254, 0.0], [0.0, 0.0, 50.4]], "symbols": "Se Ga Ga Se Se Ga Ga Se Se Ga Ga Se Se Ga Ga Se Se Ga Ga Se Se Ga Ga Se Se Ga Ga Se Se Ga Ga Se Se Ga Ga Se Se Ga Ga Se Se Ga Ga Se Se Ga Ga Se Se Ga Ga Se Se Ga Ga Se Se Ga Ga Se Se Ga Ga Se Se Ga Ga Se Se Ga Ga Se Se Ga Ga Se Se Ga Ga Se Se Ga Ga Se Ge Sc Sc Ge Ge Sc Sc Ge Ge Sc Sc Ge Ge Sc Sc Ge Ge Sc Sc Ge Ge Sc Sc Ge Ge Sc Sc Ge Ge Sc Sc Ge Ge Sc Sc Ge Ge Sc Sc Ge Ge Sc Sc Ge Ge Sc Sc Ge Ge Sc Sc Ge Ge Sc Sc Ge Ge Sc Sc Ge", "substrate_atoms": 84, "positions_from_the_learned_potential_A": [[-11.27, 2.17, 7.68], [-9.4, 1.09, 8.85], [-9.39, 1.08, 11.29], [-11.27, 2.17, 12.45], [-9.39, 1.08, 15.71], [-11.27, 2.17, 16.87], [-11.27, 2.17, 19.3], [-9.39, 1.08, 20.46], [-11.27, 2.17, 23.72], [-9.4, 1.07, 24.85], [-9.37, 1.04, 27.29], [-11.2, 2.18, 28.52], [-7.52, 2.17, 7.68], [-5.64, 1.09, 8.85], [-5.64, 1.08, 11.29], [-7.52, 2.17, 12.45], [-5.64, 1.08, 15.71], [-7.52, 2.17, 16.87], [-7.52, 2.17, 19.3], [-5.64, 1.08, 20.46], [-7.52, 2.17, 23.72], [-5.63, 1.08, 24.85], [-5.61, 1.09, 27.29], [-7.51, 2.13, 28.42], [-9.39, -1.08, 7.68], [-7.52, 4.34, 8.85], [-7.51, 4.34, 11.29], [-9.39, -1.08, 12.45], [-7.52, 4.34, 15.71], [-9.39, -1.08, 16.87], [-9.39, -1.08, 19.3], [-7.52, 4.34, 20.46], [-9.39, -1.08, 23.72], [-7.52, 4.35, 24.88], [-7.53, 4.33, 27.33], [-9.37, -1.07, 28.58], [-3.76, 2.17, 7.68], [-1.88, 1.09, 8.85], [-1.88, 1.08, 11.29], [-3.76, 2.17, 12.45], [-1.88, 1.08, 15.71], [-3.76, 2.17, 16.87], [-3.76, 2.17, 19.3], [-1.88, 1.08, 20.46], [-3.76, 2.17, 23.72], [-1.89, 1.08, 24.86], [-1.92, 1.04, 27.3], [-3.78, 2.18, 28.51], [-5.64, -1.08, 7.68], [-3.76, 4.34, 8.85], [-3.76, 4.34, 11.29], [-5.64, -1.08, 12.45], [-3.76, 4.34, 15.71], [-5.64, -1.08, 16.87], [-5.64, -1.08, 19.3], [-3.76, 4.34, 20.46], [-5.64, -1.08, 23.72], [-3.76, 4.34, 24.87], [-3.71, 4.32, 27.32], [-5.62, -1.08, 28.49], [-0.0, 2.17, 7.68], [-11.27, -2.17, 8.85], [-11.27, -2.17, 11.29], [0.0, 2.17, 12.45], [-11.27, -2.17, 15.71], [0.0, 2.17, 16.87], [0.0, 2.17, 19.3], [-11.27, -2.17, 20.46], [0.0, 2.17, 23.72], [-11.28, -2.16, 24.89], [-11.24, -2.15, 27.38], [-0.07, 2.13, 28.51], [-1.88, 5.43, 7.68], [-0.0, 4.34, 8.85], [-13.15, 1.08, 11.29], [-1.88, 5.42, 12.45], [0.0, 4.34, 15.71], [-1.88, 5.42, 16.87], [-1.88, 5.42, 19.3], [0.0, 4.34, 20.46], [-1.88, 5.42, 23.72], [-13.14, 1.08, 24.87], [-13.14, 1.06, 27.33], [-1.83, 5.39, 28.49], [-0.76, 2.42, 42.72], [-11.37, 0.44, 42.4], [-3.34, 3.67, 41.88], [-0.81, 4.83, 41.95], [-12.18, 1.29, 39.95], [-0.92, 2.54, 39.87], [-1.73, 5.7, 39.28], [-3.65, 3.72, 39.14], [-1.78, 3.36, 37.35], [-12.46, 1.37, 37.23], [-0.13, 1.27, 36.62], [-2.05, 5.79, 36.49], [-0.18, 5.44, 34.7], [-2.09, 3.44, 34.58], [-11.67, 0.1, 34.0], [-0.41, 1.36, 33.86], [-2.99, 4.31, 31.94], [-0.48, 5.49, 31.96], [-1.15, 2.21, 31.31], [-11.81, 0.23, 31.24], [-9.53, 2.42, 42.72], [-6.98, 3.69, 42.4], [-12.11, -2.84, 41.88], [-9.58, -1.68, 41.95], [-7.8, 4.55, 39.95], [-9.69, 2.54, 39.87], [-10.5, -0.8, 39.28], [-12.42, -2.79, 39.14], [-10.55, 3.36, 37.35], [-8.08, -1.89, 37.23], [-8.9, 1.27, 36.62], [-10.81, -0.72, 36.49], [-8.96, -1.06, 34.67], [-10.86, 3.44, 34.58], [-7.29, 3.36, 34.02], [-9.17, 1.36, 33.85], [-11.76, -2.21, 31.95], [-9.25, -1.01, 31.84], [-9.99, 2.22, 31.31], [-7.43, 3.52, 31.27], [-5.14, -0.83, 42.72], [-2.6, 0.44, 42.4], [-7.73, 0.42, 41.88], [-5.19, 1.57, 41.95], [-3.41, 1.29, 39.95], [-5.3, -0.71, 39.87], [-6.12, 2.45, 39.28], [-8.03, 0.47, 39.14], [-6.16, 0.1, 37.35], [-3.69, 1.37, 37.23], [-4.51, 4.53, 36.62], [-6.43, 2.53, 36.49], [-4.57, 2.18, 34.7], [-6.48, 0.19, 34.57], [-2.9, 0.11, 34.01], [-4.78, 4.61, 33.86], [-7.39, 1.07, 31.92], [-4.86, 2.25, 31.93], [-5.58, -1.04, 31.34], [-3.06, 0.24, 31.24]], "relaxed_positions_A": [[-11.27, 2.17, 7.68], [-9.4, 1.09, 8.85], [-9.39, 1.08, 11.29], [-11.27, 2.17, 12.45], [-9.39, 1.08, 15.71], [-11.27, 2.17, 16.87], [-11.27, 2.17, 19.3], [-9.39, 1.08, 20.46], [-11.27, 2.17, 23.72], [-9.4, 1.08, 24.86], [-9.38, 1.04, 27.27], [-11.21, 2.18, 28.51], [-7.52, 2.17, 7.68], [-5.64, 1.09, 8.85], [-5.64, 1.08, 11.29], [-7.52, 2.17, 12.45], [-5.64, 1.08, 15.71], [-7.52, 2.17, 16.87], [-7.52, 2.17, 19.3], [-5.64, 1.08, 20.46], [-7.52, 2.17, 23.72], [-5.63, 1.08, 24.86], [-5.62, 1.08, 27.28], [-7.52, 2.14, 28.4], [-9.39, -1.08, 7.68], [-7.52, 4.34, 8.85], [-7.51, 4.34, 11.29], [-9.39, -1.08, 12.45], [-7.52, 4.34, 15.71], [-9.39, -1.08, 16.87], [-9.39, -1.08, 19.3], [-7.52, 4.34, 20.46], [-9.39, -1.08, 23.72], [-7.52, 4.35, 24.89], [-7.54, 4.34, 27.33], [-9.38, -1.08, 28.57], [-3.76, 2.17, 7.68], [-1.88, 1.09, 8.85], [-1.88, 1.08, 11.29], [-3.76, 2.17, 12.45], [-1.88, 1.08, 15.71], [-3.76, 2.17, 16.87], [-3.76, 2.17, 19.3], [-1.88, 1.08, 20.46], [-3.76, 2.17, 23.72], [-1.89, 1.08, 24.87], [-1.91, 1.05, 27.29], [-3.77, 2.18, 28.49], [-5.64, -1.08, 7.68], [-3.76, 4.34, 8.85], [-3.76, 4.34, 11.29], [-5.64, -1.08, 12.45], [-3.76, 4.34, 15.71], [-5.64, -1.08, 16.87], [-5.64, -1.08, 19.3], [-3.76, 4.34, 20.46], [-5.64, -1.08, 23.72], [-3.76, 4.35, 24.88], [-3.72, 4.32, 27.31], [-5.62, -1.08, 28.48], [-0.0, 2.17, 7.68], [-11.27, -2.17, 8.85], [-11.27, -2.17, 11.29], [0.0, 2.17, 12.45], [-11.27, -2.17, 15.71], [0.0, 2.17, 16.87], [0.0, 2.17, 19.3], [-11.27, -2.17, 20.46], [0.0, 2.17, 23.72], [-11.27, -2.16, 24.9], [-11.25, -2.16, 27.36], [-0.07, 2.14, 28.5], [-1.88, 5.43, 7.68], [-0.0, 4.34, 8.85], [-13.15, 1.08, 11.29], [-1.88, 5.42, 12.45], [0.0, 4.34, 15.71], [-1.88, 5.42, 16.87], [-1.88, 5.42, 19.3], [0.0, 4.34, 20.46], [-1.88, 5.42, 23.72], [-13.13, 1.08, 24.88], [-13.14, 1.07, 27.33], [-1.84, 5.4, 28.48], [-0.77, 2.41, 42.75], [-11.38, 0.42, 42.43], [-3.35, 3.66, 41.92], [-0.82, 4.81, 41.98], [-12.19, 1.28, 39.99], [-0.93, 2.52, 39.91], [-1.74, 5.69, 39.31], [-3.66, 3.71, 39.17], [-1.79, 3.34, 37.39], [-12.47, 1.35, 37.26], [-0.14, 1.26, 36.65], [-2.05, 5.77, 36.52], [-0.19, 5.44, 34.74], [-2.1, 3.44, 34.59], [-11.67, 0.1, 34.03], [-0.41, 1.36, 33.9], [-2.99, 4.29, 31.91], [-0.49, 5.48, 32.02], [-1.16, 2.2, 31.37], [-11.8, 0.21, 31.27], [-9.54, 2.41, 42.75], [-6.99, 3.67, 42.43], [-12.12, -2.85, 41.92], [-9.58, -1.7, 41.98], [-7.81, 4.53, 39.99], [-9.69, 2.52, 39.91], [-10.51, -0.82, 39.31], [-12.43, -2.8, 39.17], [-10.55, 3.34, 37.39], [-8.09, -1.9, 37.26], [-8.9, 1.26, 36.65], [-10.82, -0.74, 36.52], [-8.97, -1.07, 34.71], [-10.87, 3.44, 34.59], [-7.29, 3.36, 34.04], [-9.18, 1.36, 33.89], [-11.76, -2.23, 31.91], [-9.26, -1.02, 31.91], [-10.0, 2.2, 31.37], [-7.42, 3.48, 31.28], [-5.15, -0.85, 42.75], [-2.61, 0.42, 42.43], [-7.73, 0.4, 41.92], [-5.2, 1.55, 41.98], [-3.42, 1.28, 39.99], [-5.31, -0.73, 39.91], [-6.13, 2.43, 39.31], [-8.04, 0.45, 39.17], [-6.17, 0.09, 37.39], [-3.7, 1.35, 37.26], [-4.52, 4.51, 36.65], [-6.44, 2.52, 36.52], [-4.58, 2.18, 34.73], [-6.49, 0.19, 34.59], [-2.91, 0.1, 34.03], [-4.79, 4.61, 33.9], [-7.38, 1.04, 31.89], [-4.86, 2.23, 31.99], [-5.58, -1.05, 31.37], [-3.05, 0.23, 31.27]], "largest_force_eV_per_A": 0.013}, "run_times": ["structure search with the learned potential PET-MAD and D3 (144 atoms): 120 s on 16 vCPUs (Intel Xeon).", "r²SCAN+rVV10 potentials and edges of a bulk crystal in our DFT code (8 atoms): 7 s on 16 vCPUs (Intel Xeon).", "HSE06 band edges of a bulk crystal in our DFT code (8 atoms): 7 s on 16 vCPUs (AMD EPYC).", "r²SCAN+rVV10 relaxation of a slab in our DFT code, 3 runs (60 to 144 atoms): 80 to 1,654 s each on 16 vCPUs (AMD EPYC, Intel Xeon).", "r²SCAN+rVV10 single point of a slab in our DFT code (144 atoms): 299 s on 60 vCPUs (AMD EPYC).", "r²SCAN+rVV10 single point of a slab in our DFT code, 2 runs (60 to 84 atoms): 76 to 284 s each on 16 vCPUs (AMD EPYC, Intel Xeon)."]}